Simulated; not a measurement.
{"material": "R-3m AgScO₂(0001) on R-3m NaErS₂(10-14)", "family": "junctions of semiconductors and insulators", "design": {"substrate": "NaErS2", "film": "AgScO2", "fit": 1}, "method": "One abrupt interface between two stoichiometric slabs in vacuum, at 0 K, with the film strained to the substrate. Indices are on the axes of each space group's standard setting. Each crystal was relaxed beforehand in r²SCAN+rVV10 in VASP. The learned potential PET-MAD ranked its faces and endings, and with D3 chose the arrangement, and but for magnetic metals and some other magnets set the film's thinning and inner displacements and each slab's far face, which DFT holds as they are. r²SCAN+rVV10 in our DFT code (PAW, 480 eV, dipole correction) relaxed up to 6 Å on each side of the interface, and the same atoms of each slab alone, for up to three pairs of endings. The values are those of the pair with the highest work of separation less the cost of its two cuts, which is the potential's less what the bare slabs gain in DFT. Band edges are those of the unstrained bulk crystals in HSE06, plus any spin–orbit shift from r²SCAN in VASP, lined up by the atoms' potentials in each slab's middle, and followed to the interface along any field there.", "check_against_measurements": {"summary": "The valence offsets were compared with published measurements on 103 pairs, whatever face was measured, and the conduction offsets on 40, many of them derived from measured gaps. They were 0.91 and 0.93 eV off (root mean square). Half of the valence offsets were within 0.38 eV, but 19 missed by over 1 eV, and the worst by 3.9 eV. Sorted afterwards, those with a face that is said to be made neutral by a partly filled plane, or with a warning of a field, did no better than predicting no change, and those with a gap of over 6 eV were about 1.2 eV off. The work and the dipole are unchecked. About a fifth of the library was added after this comparison: most of its magnets, ordered alloys and semimetals, every crystal of over 24 atoms, and those with Pr, Nd or a noble gas.", "properties": {"valence offset": {"bar": "missed, with a mean error in a change of 0.92 eV, against a bar of 0.35 and 1.76 for predicting no change", "least_change_taken_as_resolved": "0.95 eV"}, "conduction offset": {"bar": "missed, with a mean error in a change of 0.70 eV, against a bar of 0.35 and 1.42 for predicting no change", "least_change_taken_as_resolved": "0.95 eV"}}}, "known_limit": "Where our DFT code holds a lanthanide's 4f shell in the core, it uses pslibrary's PAW files with an added f projector. That projector was set by agreement with VASP, so a repeat in VASP isn't wholly independent. Our DFT code often warns that a k-mesh, which is shifted off Γ, lacks the crystal's symmetry. For 107 bulk crystals with that warning, the HSE06 gaps were within 0.1 eV of VASP's. Its effect on the slabs is untested.", "warnings": ["The 4f electrons of Er are held in the core, as for a trivalent atom, by pslibrary's PAW files with an added f projector that was set by agreement with VASP.", "Nothing tests how far the two crystals would react in time, or whether this interface could be grown. Other faces, endings or oxygen contents can give very different values."], "caution": "Some of these results are doubtful; see the notes after them.", "substrate": {"formula": "NaErS2", "space_group": "R-3m", "lattice_lengths_A": [3.914, 3.914, 19.637], "face": "(10-14)", "cells_in_the_ending": 1, "outer_planes_before_relaxing": "NaErS₂, NaErS₂ at 2.9 Å", "on_the_relaxed_bare_face": "each element's outermost atom lies at a depth of 0.0 Å for S, 0.1 Å for Na and 0.3 Å for Er", "hse06_gap_eV": 3.14, "r2scan_rvv10_gap_without_spin_orbit_coupling_eV": 2.64, "spin_orbit_coupling_included": true, "bare_ionisation_energy_eV": 5.76, "bare_electron_affinity_eV": 2.62}, "film": {"formula": "AgScO2", "space_group": "R-3m", "lattice_lengths_A": [3.199, 3.199, 18.572], "face": "(0001)", "cells_in_the_ending": 2, "outer_planes_before_relaxing": "Ag, O₂ at 2.1 Å", "on_the_relaxed_bare_face": "each element's outermost atom lies at a depth of 0.0 Å for Ag, 1.3 Å for O and 2.3 Å for Sc", "note": "The lattice lengths are the unstrained crystal's, and the bare levels the strained film's.", "hse06_gap_eV": 3.52, "r2scan_rvv10_gap_without_spin_orbit_coupling_eV": 2.52, "spin_orbit_coupling_included": true, "bare_ionisation_energy_eV": 4.76, "bare_electron_affinity_eV": 1.24}, "fit": "10 cells of AgScO₂(0001) on 3 of NaErS₂(10-14), with [1-540] along [3-2-1-1], in 93.4 Å² and 204 atoms; the film is strained by +4.8% and +0.5% in the plane and −1.1% along its normal", "values": {"valence_offset_eV": 0.79, "conduction_offset_eV": 1.18, "work_of_separation_J_per_m2": 1.27, "shortest_distance_across_A": 2.33, "interface_dipole_eV": -0.21, "alignment": "staggered (type II), with the lower conduction edge in NaErS₂ and the higher valence edge in AgScO₂"}, "standard_errors": {}, "definitions": {"valence_offset_eV": "The film's valence edge less the substrate's.", "conduction_offset_eV": "The film's conduction edge less the substrate's.", "work_of_separation_J_per_m2": "The energy to part the interface into two relaxed slabs, with the film still strained.", "shortest_distance_across_A": "The shortest distance between an atom of the substrate and one of the film.", "interface_dipole_eV": "How far joining raises the film's levels against the substrate's, from where a common vacuum level puts them."}, "search": ["the learned potential PET-MAD, with D3's dispersion, relaxed 32 placings, and has a work of separation of 1.27 J/m² for this one", "NaErS₂ ends, before relaxing and in one cell of its face, in NaErS₂, NaErS₂ at 2.9 Å", "AgScO₂(0001) is made neutral by a partly filled outer plane, and ends, before relaxing and in 2 cells of its face, in Ag, O₂ at 2.1 Å", "the potential has no spin, and was given Y in place of Er"], "other_endings": [], "bonding": "shortest distance across 2.33 Å (Ag–S, the film's atom first); contacts within 1.17 times their covalent radii and 0.7 Å of both atoms' shortest: Ag–S 5.4 per nm² at 2.33–2.42 Å, O–Na 3.2 per nm² at 2.44–2.54 Å, Ag–Na 2.1 per nm² at 3.07–3.10 Å, Ag–Er 1.1 per nm² at 3.10 Å", "structure": {"cell_A": [[3.914, 7.954, 0.0], [-7.828, 7.954, 0.0], [0.0, 0.0, 50.4]], "symbols": "S Na Er S S Na Er S S Na Er S S Na Er S S Na Er S S Na Er S S Na Er S S Na Er S S Na Er S S Na Er S S Na Er S S Na Er S S Na Er S S Na Er S S Na Er S S Na Er S S Na Er S S Na Er S S Na Er S S Na Er S S Na Er S Ag O O Sc Sc O O Ag Ag O O Sc Sc O O Ag Ag O O Sc Sc O O Ag Ag O O Sc Sc O O Ag Ag O O Sc Sc O O Ag Ag O O Sc Sc O O Ag Ag O O Sc Sc O O Ag Ag O O Sc Sc O O Ag Ag O O Sc Sc O O Ag Ag O O Sc Sc O O Ag Ag O O Sc Sc O O Ag Ag O O Sc Sc O O Ag Ag O O Sc Sc O O Ag Ag O O Sc Sc O O Ag Ag O O Sc Sc O O Ag", "substrate_atoms": 84, "positions_from_the_learned_potential_A": [[-5.87, 6.4, 7.03], [-3.91, 12.28, 7.16], [-3.91, 8.18, 7.33], [-1.96, 10.11, 7.24], [-3.91, 8.34, 9.97], [-5.87, 6.24, 9.97], [-1.96, 10.26, 9.97], [-3.91, 12.14, 10.07], [-1.96, 10.31, 12.74], [-3.91, 8.21, 12.82], [-3.91, 12.18, 12.82], [-5.87, 6.1, 12.9], [-3.91, 12.23, 15.53], [-1.96, 10.13, 15.61], [-5.87, 6.15, 15.61], [-3.91, 8.03, 15.69], [-5.87, 6.21, 18.32], [-3.91, 12.06, 18.4], [-3.91, 8.08, 18.4], [-1.96, 9.95, 18.48], [-3.91, 8.12, 21.16], [-5.88, 6.05, 21.17], [-1.95, 10.0, 21.2], [-3.92, 11.91, 21.26], [-1.96, 10.1, 23.95], [-3.99, 7.96, 24.01], [-3.93, 12.09, 23.89], [-1.94, 13.9, 23.98], [1.96, 6.4, 7.03], [0.0, 4.33, 7.16], [0.0, 0.22, 7.33], [-5.87, 10.11, 7.24], [0.0, 0.38, 9.97], [1.96, 6.24, 9.97], [-5.87, 10.26, 9.97], [-0.0, 4.18, 10.07], [-5.87, 10.31, 12.74], [0.0, 0.25, 12.82], [0.0, 4.23, 12.82], [1.96, 6.1, 12.9], [0.0, 4.28, 15.53], [-5.87, 10.13, 15.61], [1.96, 6.15, 15.61], [0.0, 0.07, 15.69], [1.96, 6.21, 18.32], [0.0, 4.1, 18.4], [0.0, 0.13, 18.4], [-5.87, 9.95, 18.48], [0.01, 0.16, 21.13], [1.96, 6.07, 21.18], [-5.89, 9.98, 21.21], [0.0, 3.96, 21.3], [-5.87, 10.12, 23.98], [-0.22, 0.34, 26.01], [-0.01, 4.08, 23.96], [1.97, 5.97, 23.99], [-1.95, 6.4, 7.03], [-3.91, 4.33, 7.16], [0.0, 8.18, 7.33], [-1.96, 2.15, 7.24], [0.0, 8.34, 9.97], [-1.96, 6.24, 9.97], [-1.96, 2.31, 9.97], [-3.91, 4.18, 10.07], [-1.96, 2.35, 12.74], [0.0, 8.21, 12.82], [-3.91, 4.23, 12.82], [-1.96, 6.1, 12.9], [-3.91, 4.28, 15.53], [-1.96, 2.18, 15.61], [-1.96, 6.15, 15.61], [0.0, 8.03, 15.69], [-1.96, 6.21, 18.32], [-3.91, 4.1, 18.4], [0.0, 8.08, 18.4], [-1.96, 2.0, 18.48], [-0.01, 8.13, 21.16], [-1.96, 6.05, 21.19], [-1.93, 2.02, 21.27], [0.01, 11.9, 21.36], [-1.92, 2.18, 24.03], [0.1, 8.05, 24.01], [-3.87, 4.05, 24.05], [-1.97, 5.94, 24.04], [-1.27, 1.63, 43.37], [0.43, 2.13, 41.96], [-4.24, 9.31, 42.05], [-5.59, 10.61, 41.05], [-0.05, 0.3, 40.93], [-1.42, 1.61, 40.0], [-6.06, 8.79, 40.01], [-6.08, 8.77, 37.95], [-1.38, 1.61, 37.95], [-6.07, 8.76, 35.89], [-1.38, 1.61, 35.89], [-4.25, 9.3, 34.89], [0.45, 2.14, 34.89], [-0.08, 0.29, 33.89], [-5.56, 10.63, 33.89], [-5.56, 10.63, 31.82], [-0.08, 0.29, 31.82], [-5.57, 10.6, 29.77], [-0.08, 0.3, 29.75], [-1.41, 1.64, 28.69], [-6.11, 8.76, 28.73], [0.46, 2.11, 27.7], [2.04, 7.68, 27.72], [-5.57, 10.84, 26.25], [-4.4, 14.36, 43.37], [-6.61, 6.91, 41.96], [-3.45, 6.13, 42.05], [-4.8, 7.43, 41.05], [-3.18, 13.02, 40.93], [-4.55, 14.34, 40.0], [-5.28, 5.6, 40.01], [-5.3, 5.59, 37.95], [-4.51, 14.34, 37.95], [-5.29, 5.58, 35.89], [-4.51, 14.33, 35.89], [-3.47, 6.12, 34.89], [-6.6, 6.91, 34.89], [-3.21, 13.02, 33.89], [-4.78, 7.45, 33.89], [-4.77, 7.45, 31.82], [-3.21, 13.01, 31.82], [-4.79, 7.48, 29.79], [-3.21, 13.02, 29.78], [-4.5, 14.38, 28.78], [-5.26, 5.66, 28.89], [-6.62, 6.92, 27.76], [-5.05, 12.44, 27.77], [-2.05, 13.12, 26.17], [-3.62, 11.18, 43.37], [-1.92, 11.68, 41.96], [-2.67, 2.95, 42.05], [-4.02, 4.25, 41.05], [-2.4, 9.84, 40.93], [-3.76, 11.16, 40.0], [-0.58, 10.38, 40.01], [-0.6, 10.36, 37.95], [-3.73, 11.16, 37.95], [-0.59, 10.36, 35.89], [-3.73, 11.15, 35.89], [-2.69, 2.94, 34.89], [-1.9, 11.69, 34.89], [-2.43, 9.84, 33.89], [-3.99, 4.27, 33.89], [-3.99, 4.26, 31.82], [-2.43, 9.83, 31.82], [-4.0, 4.26, 29.77], [-2.4, 9.84, 29.77], [-3.73, 11.18, 28.87], [-0.55, 10.39, 28.71], [-1.93, 11.71, 27.77], [-4.22, 9.35, 27.77], [-2.7, 9.8, 26.2], [-2.84, 7.99, 43.37], [-1.13, 8.5, 41.96], [2.02, 7.72, 42.05], [0.68, 9.02, 41.05], [-1.62, 6.66, 40.93], [-2.98, 7.98, 40.0], [0.2, 7.2, 40.01], [0.18, 7.18, 37.95], [-2.95, 7.98, 37.95], [0.19, 7.17, 35.89], [-2.94, 7.97, 35.89], [2.01, 7.71, 34.89], [-1.12, 8.51, 34.89], [-1.65, 6.66, 33.89], [0.7, 9.04, 33.89], [0.71, 9.04, 31.82], [-1.64, 6.65, 31.82], [0.71, 9.03, 29.75], [-1.62, 6.64, 29.77], [-2.95, 7.97, 28.83], [0.2, 7.21, 28.81], [-1.17, 8.47, 27.74], [-3.49, 6.15, 27.82], [-1.71, 6.89, 26.22], [-2.05, 4.81, 43.37], [-0.35, 5.32, 41.96], [-5.02, 12.49, 42.05], [1.46, 5.84, 41.05], [-0.84, 3.48, 40.93], [-2.2, 4.8, 40.0], [0.99, 4.01, 40.01], [0.97, 4.0, 37.95], [-2.16, 4.79, 37.95], [0.97, 3.99, 35.89], [-2.16, 4.79, 35.89], [-5.03, 12.48, 34.89], [-0.34, 5.32, 34.89], [-0.86, 3.47, 33.89], [1.49, 5.86, 33.89], [1.49, 5.85, 31.82], [-0.86, 3.47, 31.82], [1.5, 5.84, 29.77], [-0.86, 3.45, 29.75], [-2.2, 4.76, 28.7], [0.93, 3.99, 28.84], [-0.31, 5.34, 27.76], [-2.71, 2.96, 27.78], [1.24, 5.8, 26.24]], "relaxed_positions_A": [[-5.87, 6.4, 7.03], [-3.91, 12.28, 7.16], [-3.91, 8.18, 7.33], [-1.96, 10.11, 7.24], [-3.91, 8.34, 9.97], [-5.87, 6.24, 9.97], [-1.96, 10.26, 9.97], [-3.91, 12.14, 10.07], [-1.96, 10.31, 12.74], [-3.91, 8.21, 12.82], [-3.91, 12.18, 12.82], [-5.87, 6.1, 12.9], [-3.91, 12.23, 15.53], [-1.96, 10.13, 15.61], [-5.87, 6.15, 15.61], [-3.91, 8.03, 15.69], [-5.87, 6.21, 18.32], [-3.91, 12.06, 18.4], [-3.91, 8.08, 18.4], [-1.96, 9.95, 18.48], [-3.92, 8.14, 21.12], [-5.89, 6.04, 21.16], [-1.95, 9.99, 21.18], [-3.92, 11.87, 21.24], [-1.94, 10.08, 23.9], [-4.01, 7.92, 24.02], [-3.92, 12.03, 23.85], [-1.96, 13.84, 23.94], [1.96, 6.4, 7.03], [0.0, 4.33, 7.16], [0.0, 0.22, 7.33], [-5.87, 10.11, 7.24], [0.0, 0.38, 9.97], [1.96, 6.24, 9.97], [-5.87, 10.26, 9.97], [-0.0, 4.18, 10.07], [-5.87, 10.31, 12.74], [0.0, 0.25, 12.82], [0.0, 4.23, 12.82], [1.96, 6.1, 12.9], [0.0, 4.28, 15.53], [-5.87, 10.13, 15.61], [1.96, 6.15, 15.61], [0.0, 0.07, 15.69], [1.96, 6.21, 18.32], [0.0, 4.1, 18.4], [0.0, 0.13, 18.4], [-5.87, 9.95, 18.48], [0.01, 0.18, 21.08], [1.96, 6.07, 21.18], [-5.9, 9.97, 21.19], [0.01, 3.93, 21.29], [-5.88, 10.1, 23.93], [-0.16, 0.25, 26.01], [-0.01, 4.05, 23.93], [1.99, 5.91, 23.97], [-1.95, 6.4, 7.03], [-3.91, 4.33, 7.16], [0.0, 8.18, 7.33], [-1.96, 2.15, 7.24], [0.0, 8.34, 9.97], [-1.96, 6.24, 9.97], [-1.96, 2.31, 9.97], [-3.91, 4.18, 10.07], [-1.96, 2.35, 12.74], [0.0, 8.21, 12.82], [-3.91, 4.23, 12.82], [-1.96, 6.1, 12.9], [-3.91, 4.28, 15.53], [-1.96, 2.18, 15.61], [-1.96, 6.15, 15.61], [0.0, 8.03, 15.69], [-1.96, 6.21, 18.32], [-3.91, 4.1, 18.4], [0.0, 8.08, 18.4], [-1.96, 2.0, 18.48], [-0.0, 8.14, 21.12], [-1.96, 6.05, 21.19], [-1.93, 2.02, 21.25], [0.0, 11.87, 21.32], [-1.93, 2.19, 23.96], [0.12, 8.03, 24.03], [-3.89, 4.03, 23.97], [-1.97, 5.89, 24.02], [-1.26, 1.62, 43.34], [0.44, 2.12, 41.93], [-4.23, 9.3, 42.02], [-5.58, 10.6, 41.03], [-0.05, 0.29, 40.91], [-1.41, 1.6, 39.98], [-6.05, 8.77, 39.99], [-6.07, 8.76, 37.92], [-1.38, 1.6, 37.92], [-6.07, 8.75, 35.86], [-1.37, 1.59, 35.86], [-4.24, 9.29, 34.86], [0.45, 2.13, 34.86], [-0.07, 0.28, 33.86], [-5.55, 10.62, 33.86], [-5.55, 10.62, 31.8], [-0.07, 0.27, 31.8], [-5.57, 10.58, 29.74], [-0.08, 0.28, 29.72], [-1.41, 1.63, 28.65], [-6.11, 8.75, 28.69], [0.47, 2.09, 27.65], [2.04, 7.66, 27.67], [-5.59, 10.88, 26.2], [-4.4, 14.35, 43.34], [-6.61, 6.9, 41.93], [-3.45, 6.12, 42.02], [-4.8, 7.42, 41.03], [-3.18, 13.01, 40.91], [-4.54, 14.33, 39.98], [-5.27, 5.59, 39.99], [-5.29, 5.58, 37.92], [-4.51, 14.33, 37.92], [-5.29, 5.57, 35.86], [-4.5, 14.32, 35.86], [-3.46, 6.11, 34.86], [-6.59, 6.9, 34.86], [-3.2, 13.01, 33.86], [-4.77, 7.44, 33.86], [-4.77, 7.43, 31.8], [-3.2, 13.0, 31.8], [-4.78, 7.47, 29.75], [-3.2, 13.01, 29.75], [-4.5, 14.36, 28.73], [-5.26, 5.65, 28.84], [-6.62, 6.9, 27.71], [-5.05, 12.41, 27.73], [-2.08, 13.03, 26.13], [-3.61, 11.16, 43.34], [-1.91, 11.67, 41.93], [-2.67, 2.94, 42.02], [-4.01, 4.24, 41.03], [-2.4, 9.83, 40.91], [-3.76, 11.15, 39.98], [-0.57, 10.37, 39.99], [-0.59, 10.35, 37.92], [-3.72, 11.15, 37.92], [-0.59, 10.34, 35.86], [-3.72, 11.14, 35.86], [-2.68, 2.93, 34.86], [-1.9, 11.68, 34.86], [-2.42, 9.83, 33.86], [-3.99, 4.26, 33.86], [-3.99, 4.25, 31.8], [-2.42, 9.82, 31.8], [-3.99, 4.24, 29.74], [-2.39, 9.82, 29.74], [-3.73, 11.16, 28.86], [-0.55, 10.37, 28.67], [-1.93, 11.69, 27.75], [-4.21, 9.34, 27.73], [-2.74, 9.78, 26.15], [-2.83, 7.98, 43.34], [-1.13, 8.49, 41.93], [2.03, 7.71, 42.02], [0.68, 9.01, 41.03], [-1.61, 6.65, 40.91], [-2.98, 7.97, 39.98], [0.21, 7.18, 39.99], [0.19, 7.17, 37.92], [-2.94, 7.96, 37.92], [0.19, 7.16, 35.86], [-2.94, 7.96, 35.86], [2.02, 7.7, 34.86], [-1.11, 8.49, 34.86], [-1.64, 6.64, 33.86], [0.71, 9.03, 33.86], [0.71, 9.02, 31.8], [-1.64, 6.64, 31.8], [0.72, 9.02, 29.71], [-1.61, 6.63, 29.74], [-2.94, 7.95, 28.81], [0.21, 7.2, 28.78], [-1.17, 8.45, 27.69], [-3.48, 6.14, 27.78], [-1.75, 6.89, 26.19], [-2.05, 4.8, 43.34], [-0.34, 5.3, 41.93], [-5.01, 12.48, 42.02], [1.47, 5.83, 41.03], [-0.83, 3.47, 40.91], [-2.19, 4.78, 39.98], [0.99, 4.0, 39.99], [0.97, 3.99, 37.92], [-2.16, 4.78, 37.92], [0.98, 3.98, 35.86], [-2.15, 4.78, 35.86], [-5.03, 12.47, 34.86], [-0.33, 5.31, 34.86], [-0.86, 3.46, 33.86], [1.49, 5.85, 33.86], [1.49, 5.84, 31.8], [-0.85, 3.46, 31.8], [1.5, 5.83, 29.73], [-0.86, 3.43, 29.72], [-2.2, 4.75, 28.66], [0.94, 3.97, 28.81], [-0.3, 5.33, 27.73], [-2.71, 2.95, 27.75], [1.16, 5.79, 26.19]], "largest_force_eV_per_A": 0.023}, "notes_on_the_results": {"warnings": ["In the slab of AgScO₂, the elements' potentials have shifted from the bulk's by amounts that differ by 0.37 eV, and their mean places its edges.", "AgScO₂'s bare levels, and so the dipole, are those of its partly filled plane, and may be far from a real surface's. So may the line-up, where the crystals hardly bond.", "The joined cell has rearranged, moving an atom of Na in NaErS₂ by 2.1 Å and an atom of Ag in AgScO₂ by 2.1 Å, and another search could end elsewhere.", "Alone, the slab of AgScO₂ has rearranged, moving an atom of Ag by 1.9 Å, much as in the joined cell. Its bare levels are that slab's, and the work is measured against it."]}, "run_times": ["structure search with the learned potential PET-MAD and D3 (204 atoms): 530 s on 16 vCPUs (AMD EPYC).", "r²SCAN+rVV10 potentials and edges of a bulk crystal in our DFT code, 2 runs (4 atoms): 5 s each on 16 vCPUs (AMD EPYC).", "HSE06 band edges of a bulk crystal in our DFT code (4 atoms): 14 s on 16 vCPUs (AMD EPYC).", "HSE06 band edges of a bulk crystal in our DFT code (4 atoms): 9 s on 16 vCPUs (AMD EPYC).", "r²SCAN+rVV10 relaxation of a slab in our DFT code, 3 runs (84 to 204 atoms): 80 to 655 s each on 16 vCPUs (AMD EPYC, Intel Xeon).", "r²SCAN+rVV10 single point of a slab in our DFT code, 3 runs (84 to 204 atoms): 37 to 266 s each on 16 vCPUs (AMD EPYC)."]}